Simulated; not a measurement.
{"formula": "Cs2NaInAt6", "space_group": "Fm-3m", "property": "orbital make-up of the electronic states", "method": {"name": "r²SCAN+rVV10, with Löwdin's projections of the states", "program": "our DFT code", "known_error": "In our tests on 61 crystals, our DFT code and VASP agreed within 0.05 eV on a centre and 1 point on a share nine times in ten, but another choice of orbitals often changes a share by 10 to 60% of itself, and typically moves a centre by 0.1 eV, or by 0.3 for an early metal's d and 0.7 for a metal's p."}, "notes": ["Our DFT code projects the states on free atoms' orbitals, made orthogonal by Löwdin's method, and our own script averages over energy, so counts and shares are approximate.", "A shell's centre is the mean energy of the middle 80% of its filled states, over all its element's atoms, and its marks are the means around their 10% and 90% points. Its count includes its share of the bonds, so a formally empty shell has one too.", "Energies are from the valence-band top, and states are counted down to −17 eV. A shell may have gaps between its marks, so its centre is a mean and needn't be a level. Weight in a distant band can pull a mark far out, and the centre too.", "The shares of the highest filled and the lowest empty state are means over any states that are degenerate with them. Those within 0.3 eV can differ, since a flatter band nearby can outweigh that state.", "The rest of the states lies in shells that aren't named, such as most elements' outer s, or in no orbital, as between the atoms. Most metals' empty p shells aren't projected on, so their neighbours' counts and shares take in part of that weight.", "The empty d shell of Cs isn't projected on, so the other atoms' shares take in part of that weight.", "These states are calculated without spin–orbit coupling, which would split At 6p, Cs 5p and In 5p, and could mix or swap the make-up of the band edges.", "The remaining notes are on the crystal's structure and ground state.", "Nearly all the compounds of At from which the hull is built are copies of like elements' compounds, so a missing competing phase is likelier than usual.", "Spin–orbit coupling, left out unless a result names it, is strong in At. In our r²SCAN tests it raised four astatides' formation energies by 0.2 eV per At atom, lowered KAtF₄'s by as much, and narrowed the astatides' gaps by up to 0.9 eV.", "With spin–orbit coupling a gap in r²SCAN+rVV10 is usually too narrow, so it needn't be nearer the real one than the gap without."], "caution": "The crystal's structure or ground state is in some doubt; see the notes after the results.", "structure": {"cell": {"a": 12.293}, "sites": [["Cs", "8c", 0.25, 0.25, 0.25], ["Na", "4a", 0, 0, 0], ["In", "4b", 0.5, 0.5, 0.5], ["At", "24e", 0.2561, 0, 0]], "relaxed_in": "r²SCAN+rVV10", "starting_structure": "a guess, made by putting other elements into another crystal's structure, with its cell estimated from like compounds, by learned potentials and a fit to DFT's volumes"}, "values": {"filled_shells": {"Cs 5p": {"electrons_per_atom": 6.0, "centre_eV": -7.95, "lower_mark_eV": -8.0, "upper_mark_eV": -7.9}, "In 5s": {"electrons_per_atom": 1.1, "centre_eV": -5.43, "lower_mark_eV": -9.9, "upper_mark_eV": -5.1}, "In 5p": {"electrons_per_atom": 1.7, "centre_eV": -5.13, "lower_mark_eV": -13.9, "upper_mark_eV": -2.2}, "At 6p": {"electrons_per_atom": 5.4, "centre_eV": -1.29, "lower_mark_eV": -3.0, "upper_mark_eV": -0.4}}, "shares_within_0.3_eV_of_the_valence_band_top_percent": {"At 6p": 99, "the rest": 1}, "shares_within_0.3_eV_of_the_conduction_band_bottom_percent": {"In 5s": 39, "At 6p": 35, "In 5p": 1, "the rest": 25}, "shares_of_the_highest_filled_state_percent": {"At 6p": 100}, "shares_of_the_lowest_empty_state_percent": {"In 5s": 41, "At 6p": 28, "the rest": 31}}, "ground_state": {"method": "r²SCAN+rVV10", "program": "our DFT code", "energy_above_hull_meV_per_atom": 49, "magnetic_order": "none"}, "notes_on_the_results": {"notes": ["The highest energy at which Cs 5p holds most of the states is −7.93 eV, and the next band begins 2.25 eV above that.", "The remaining notes are on the crystal's structure and ground state.", "In r²SCAN+rVV10, a gap as narrow as this crystal's is often half the real one, or less.", "Spin–orbit coupling takes the ground state's density of states at the Fermi level from 0.00 to 0.03 per eV per atom."]}, "run_times": {"this_property": ["Our DFT code, r²SCAN+rVV10 single point with density of states (10 atoms, 4×4×4 k-mesh, 8×8×8 k-mesh for the density of states): 28 s on 16 vCPUs (Intel Xeon)."]}}